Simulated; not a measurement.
{"series": "Pairs of In on a site of Hf with a defect between the sites in monoclinic HfO2, at the charge +1", "what_changes": "the partner", "about": "These values are gathered from the members' own records, and the series may have further members that aren't given here. A pair of members is compared in the methods that have both. The methods disagree on it if two put it in opposite orders, each by more than any stated margin, and it's otherwise too close to tell if one is within that margin. Signs are counted likewise. A percentage is null where the mean size is within the margin. Agreement between methods doesn't show that they're right.", "quantities": [{"quantity": "the relaxation volume with the Fermi level tied to the conduction band's edge, in Å³", "methods_and_checks": ["Plane-wave PAW DFT, from supercells' stresses, with each method on its own lattice. Against measurements, and as a share of their mean size, HSE06 missed the volumes of 12 dopants in Si, Ge, GaAs and diamond by 20% on average, the pressure shifts of 16 levels in Si, Ge, GaAs and InP by 19%, and the traceless dipoles of 6 defects in Si and diamond by 26%, with every clear sign right. Most of those levels' shifts are largely the band's own. No other host was checked, and so no oxide or nitride."], "members": [{"member": "an interstitial Cu", "HSE06": 8.8, "DD-r²SCAN": 9.8, "r²SCAN": 10.1}, {"member": "an interstitial H", "HSE06": 4.9, "DD-r²SCAN": 5.3, "HSEsol": 5.6}, {"member": "an interstitial Li", "HSE06": 6.2, "DD-r²SCAN": 7.3, "HSEsol": 8.0}], "agreement": {"margin": 0.7, "all methods": {"on_each_member's_sign": {"agree": 3, "disagree": 0}, "on_each_pair's_order": {"agree": 3, "disagree": 0}}, "DD-r²SCAN against HSE06": {"on_each_member's_sign": {"agree": 3, "disagree": 0}, "on_each_pair's_order": {"agree": 3, "disagree": 0}, "mean_difference": 0.833, "mean_absolute_difference_as_percent_of_the_mean_size": 12.6, "mean_absolute_difference_in_changes_between_members_as_percent_of_their_mean_size": 17.9}, "HSEsol against HSE06": {"on_each_member's_sign": {"agree": 2, "disagree": 0}, "on_each_pair's_order": {"agree": 1, "disagree": 0}, "mean_difference": 1.25, "mean_absolute_difference_as_percent_of_the_mean_size": 22.5, "mean_absolute_difference_in_changes_between_members_as_percent_of_their_mean_size": 84.6}}}]}